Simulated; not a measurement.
{"formula": "Ca2Ni4AlSn3", "space_group": "P-4m2", "property": "orbital make-up of the electronic states", "method": {"name": "r²SCAN, with Löwdin's projections of the states", "program": "our DFT code", "known_error": "In our tests on 61 crystals, our DFT code and VASP agreed within 0.05 eV on a centre and 1 point on a share nine times in ten, but another choice of orbitals often changes a share by 10 to 60% of itself, and typically moves a centre by 0.1 eV, or by 0.3 for an early metal's d and 0.7 for a metal's p."}, "notes": ["Our DFT code projects the states on free atoms' orbitals, made orthogonal by Löwdin's method, and our own script averages over energy, so counts and shares are approximate.", "A shell's centre is the mean energy of the middle 80% of its filled states, over all its element's atoms, and its marks are the means around their 10% and 90% points. Its count includes its share of the bonds, so a formally empty shell has one too.", "Energies are from the Fermi level, and states are counted down to −12 eV, or −17 for Al 3p, Sn 5s and Sn 5p. A shell may have gaps between its marks, so its centre is a mean and needn't be a level. Weight in a distant band can pull a mark far out, and the centre too.", "Densities of states are of both spins, and are converged to about 5%, except beside narrow peaks and in dips. Those at the Fermi level are averaged over about 0.1 eV, so beside a steep edge they take in its tail.", "The rest of the states lies in shells that aren't named, such as most elements' outer s, or in no orbital, as between the atoms. Most metals' empty p shells aren't projected on, so their neighbours' counts and shares take in part of that weight.", "The empty d shell of Ca is projected on for the shares, and not for the counts.", "The d shell of Ca is wide enough to take in part of the neighbours' states, so its weight at the Fermi level can be too high.", "These states are calculated without spin–orbit coupling, which would split Sn 5p."], "structure": {"cell": {"a": 4.276, "c": 10.339}, "sites": [["Ca", "2g", 0, 0.5, 0.2481], ["Ni", "1a", 0, 0, 0], ["Ni", "1b", 0.5, 0.5, 0], ["Ni", "2g", 0, 0.5, 0.6272], ["Al", "1c", 0.5, 0.5, 0.5], ["Sn", "1d", 0, 0, 0.5], ["Sn", "2g", 0, 0.5, 0.871]], "relaxed_in": "r²SCAN", "starting_structure": "a guess, made by putting other elements into a known structure and scaling its cell"}, "values": {"filled_shells": {"Ni 3d": {"electrons_per_atom": 9.0, "centre_eV": -1.76, "lower_mark_eV": -2.9, "upper_mark_eV": -0.9}, "Al 3p": {"electrons_per_atom": 2.4, "centre_eV": -3.05, "lower_mark_eV": -8.0, "upper_mark_eV": -0.4}, "Sn 5s": {"electrons_per_atom": 1.5, "centre_eV": -7.8, "lower_mark_eV": -9.4, "upper_mark_eV": -3.4}, "Sn 5p": {"electrons_per_atom": 3.3, "centre_eV": -2.94, "lower_mark_eV": -5.1, "upper_mark_eV": -0.6}}, "states_at_the_fermi_level_per_eV_per_atom": 0.6, "mean_states_per_eV_per_atom_in_ranges_from_the_fermi_level": {"−1.5 to 0 eV": 1.0, "−0.3 to 0 eV": 0.73, "0 to 0.3 eV": 0.56, "0 to 1.5 eV": 0.41}, "shares_at_the_fermi_level_percent": {"Ni 3d": 42, "Sn 5p": 25, "Ca 3d": 14, "Al 3p": 8, "Sn 5s": 2, "the rest": 9}, "states_at_the_fermi_level_per_eV_per_atom_of_its_element": {"Ca 3d": 0.42, "Ni 3d": 0.63, "Al 3p": 0.49, "Sn 5s": 0.041, "Sn 5p": 0.49}}, "ground_state": {"method": "r²SCAN", "program": "our DFT code", "energy_above_hull_meV_per_atom": 108, "magnetic_order": "none"}, "notes_on_the_results": {"notes": ["Within 1.5 eV of the Fermi level the density of states, per eV and atom and averaged over about 0.1 eV, is highest (3.65) at the lower end of that range. Within 1.5 eV of the Fermi level it is lowest (0.31) at +1.25 eV."]}, "run_times": {"this_property": ["Our DFT code, r²SCAN single point with density of states, 2 runs (10 atoms, 256 k-points, 1,575-point k-mesh for the density of states): 30 to 37 s each on 16 vCPUs (AMD EPYC).", "Of these, the runs added for the analysis of the shells (methods run: r²SCAN) used 8.0 vCPU-minutes.", "Of these, the runs added for the analysis of the Fermi level (methods run: r²SCAN) used 9.9 vCPU-minutes.", "A calculation may also rest on runs that weren't added for it."]}}